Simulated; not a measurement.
{"formula": "Sc5ZnSn3", "space_group": "P6_3/mcm", "property": "Bader charges", "method": {"name": "r²SCAN, with Bader's analysis of the density", "program": "our DFT code", "known_error": "In our tests on over 100 crystals, our DFT code's and VASP's mean charges of an element differed by 0.01 e in the median, and by about 0.3 e at most, in perchlorates, where our DFT code's match a calculation with all the electrons."}, "notes": ["Sites are numbered by element in the order of the structure's list, and are given only where an element's atoms differ by 0.05 e or more.", "A Bader charge is not an oxidation state: in a salt it's usually smaller, and in an alloy it also counts how the atoms share the space.", "Our own script averages the atoms' charges, and gives any maximum of the density on a bond between two like atoms of a non-metal or metalloid to those atoms.", "Electrons between the atoms, as in an electride, count as an atom's unless the density has a maximum there.", "The values leave out spin–orbit coupling."], "values": {"mean_charges_e": {"Sc": 1.4, "Zn": -0.98, "Sn": -2.01}, "charges_of_unlike_sites_e": {"Sc1": 1.36, "Sc2": 1.43}, "mean_basin_volumes_Å3": {"Sc": 12.9, "Zn": 22.1, "Sn": 36.8}}, "structure": {"cell": {"a": 8.604, "c": 6.141}, "sites": [["Sc", "4d", "1/3", "2/3", 0], ["Sc", "6g", 0.2675, 0, 0.25], ["Zn", "2b", 0, 0, 0], ["Sn", "6g", 0.6174, 0, 0.25]], "relaxed_in": "r²SCAN", "starting_structure": "a guess, made by putting other elements into another crystal's structure, and relaxing or resizing it with learned potentials"}, "ground_state": {"method": "r²SCAN", "program": "our DFT code", "energy_above_hull_meV_per_atom": 1, "magnetic_order": "none"}, "run_times": {"this_property": ["Our DFT code, r²SCAN single point with Bader charges (18 atoms, 288 k-points): 21 s on 16 vCPUs (AMD EPYC)."]}}